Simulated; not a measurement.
{"interface": "coincidence interface of NiAl(110) with N-terminated wurtzite AlN(000-1)", "series": ["Clean interfaces of NiAl(110) with liners and caps", "Clean interfaces of conductors with N-terminated wurtzite AlN(000-1)"], "method": "Plane-wave PAW r²SCAN in our DFT code, at 0 K, with a smooth cutoff centred on 510 eV. The cell is a superlattice of 196 atoms and 93 Å², with no vacuum. The wire, NiAl, has its own lattice, and its partner is strained to fit. The atoms and the period were relaxed with 3×2 k-points in the plane and 0.25 eV of Gaussian smearing. The works are from single points with 5×4 k-points and 0.2 eV, extrapolated to no smearing, each with a search for lower electronic states, magnetic ones included. The superlattice's k-points are staggered along z on purpose, for which our DFT code can warn of an asymmetric mesh. A parted cell has 13 Å of vacuum and a dipole correction, and was shaken and relaxed, with the atoms at the superlattice's second interface held. No reconstruction of a bare face was searched for. r²SCAN+rVV10, PBEsol and RPBE are single points on those structures, scaled to their own volumes of NiAl.", "search": "The learned potentials PET-MAD-XS and PET-MAD proposed forms of a slab, in three independent searches. They made 128 relaxations and 192 short anneals, over translations of one crystal and over the number of NiAl formula units at the interface. DFT's low forms then had 24 anneals of 20 ps on another learned potential. The orientation and the partner's termination were chosen, and not searched. The interface was kept sharp, so mixing and reaction weren't tried. The wire's termination was chosen too, and it kept its formula, though a real interface may be richer in one of its elements. r²SCAN relaxed 22 of the forms. The lowest (on the finer mesh, where several were close), or a more symmetric one within 0.03 eV of it, was closed into the superlattice, whose second interface is as cut. That was relaxed again when shaken, and with the wire's unlike atoms exchanged as the potential proposed. That led to a lower form once, and the last is given.", "known_errors": "On the same structures of nine interfaces with small repeats and no magnetic metal, two of them with compound wires, VASP's r²SCAN (with rVV10 for one), on other k-points, gave works of separation within 0.05 J/m², and within 1.4%, of our DFT code's. In 12 interfaces with elemental wires that were drawn at random, and in five on SiO2, further anneals of twice the length, from another seed, found no form over 0.05 eV lower. No conductor's thickness was tested. A real liner is often amorphous, off its formula, oxidised or mixed with the wire, and a small cell has no widely spaced misfit dislocations.", "lab_check": "This sort missed its lab check, of works of adhesion. Differences between pairs were off by 1.35 J/m², or 143% of their measured size. Ours was the weakest of the one to three interfaces that we calculated for a pair. Those are at 0 K, and their bare faces can be far more reactive than real ones, while most measurements were made hot.", "doubts": ["The partner is strained by up to 3.7%, which a thick film wouldn't be.", "Some of these results are doubtful; see the notes after them."], "works": {"about": "The work of adhesion parts the two materials, and leaves a perfect face of NiAl, for which any atoms come from or go to its bulk. Where the interface had moved the partner's atoms far, its face was also relaxed as cut, and the lower one counts. The work of separation leaves each face with the atoms that it had at the interface, in the nearest minimum, which needn't be their lowest. The last work parts the wire itself, and leaves its 12 nearest atoms in the cell on the partner, in the nearest minimum.", "work_of_adhesion_J_m2": {"r²SCAN": 3.44, "r²SCAN+rVV10": 3.86, "PBEsol": 3.69, "RPBE": 2.77}, "work_of_separation_J_m2": {"r²SCAN": 3.96, "r²SCAN+rVV10": 4.39, "PBEsol": 4.19, "RPBE": 3.23}, "work_of_parting_within_the_wire_J_m2": {"r²SCAN": 3.42, "r²SCAN+rVV10": 3.85, "PBEsol": 3.64, "RPBE": 2.81}, "with_a_thicker_partner": {"about": "The change in r²SCAN's work of adhesion, on the relaxations' mesh, when the partner's middle is repeated and both cells are relaxed again.", "changes": [{"partner_thickness_A": 20.2, "J_m2": 0.06, "percent": 1.7}]}, "weaker_cut_by_the_works_of_separation_and_of_parting": {"within the wire": ["r²SCAN", "r²SCAN+rVV10", "PBEsol", "RPBE"]}}, "r²SCAN": {"surface_cells_of_wire_and_partner": [8, 11], "angle_between_their_shortest_lattice_vectors_deg": 12.4, "wire_strain_percent": 0, "partner_principal_strains_percent": [3.7, -2.7], "wire_thickness_A": 14.2, "partner_thickness_A": 10.3, "wire_atoms_in_a_full_layer": 16, "wire_atoms_added_at_the_interface": -4, "wires_outer_layers": [{"atoms": 12, "spacing_from_the_partners_first_layer_A": 1.84}], "pairs_across_the_interface": {"Al-Al": {"shortest_A": 2.65, "within_2.9_A": {"pairs_per_nm2": 6.5, "mean_A": 2.77}}, "Al-N": {"shortest_A": 1.88, "within_2.3_A": {"pairs_per_nm2": 7.5, "mean_A": 1.94}}, "Ni-Al": {"shortest_A": 2.72, "within_2.94_A": {"pairs_per_nm2": 5.4, "mean_A": 2.83}}, "Ni-N": {"shortest_A": 1.98, "within_2.34_A": {"pairs_per_nm2": 5.4, "mean_A": 2.03}}}, "layers": {"the wire's first layer": {"Al": {"atoms": 7, "range_of_heights_A": 0.28}, "Ni": {"atoms": 5, "range_of_heights_A": 0.11}}, "the partner's first layer": {"N": {"atoms": 11, "range_of_heights_A": 0.32}}, "the wire's middle": {"Al": {"atoms": 8}, "Ni": {"atoms": 8}}, "the partner's middle": {"Al": {"atoms": 22}, "N": {"atoms": 22}}}, "work_functions_of_the_bare_faces_eV": {"wire": 4.85}, "sum_of_the_sizes_of_the_atoms_moments_muB": {"joined": 0.0, "parted between the materials": 6.8, "parted within the wire": 3.4}, "with_more_or_fewer_of_the_wires_atoms": {"about": "These are on the relaxations' mesh, with atoms taken from or given to bulk NiAl. The search's slabs have only about 8 Å of the wire, with a free face, and could slide and rebuild. They're from before the exchanges, which were tried only on the chosen form.", "lowest_slab_found_by_atoms_added_eV": {"-4": 0.0, "-2": 0.85, "0": 2.05, "+12": 0.17, "+14": 0.84}}}, "structure": {"about": "The superlattice's repeat, relaxed in r²SCAN, in Å. The interface is at z = 12.23, with the wire below it, and x is the wire's [001].", "cell": [[0.0, -8.099, 0.0], [11.454, 0.0, 0.0], [0.233, -0.344, 24.457]], "atoms": ["Al 6.249 -0.057 1.183", "Al 3.437 -0.069 1.224", "Al 0.544 -4.126 1.225", "Al 3.383 -4.125 1.228", "Al 9.095 -0.062 1.234", "Al 9.120 -4.113 1.258", "Ni 4.837 -6.122 1.268", "Al 0.550 -0.072 1.268", "Ni 1.980 -6.169 1.268", "Al 6.247 -4.113 1.269", "Ni 7.676 -6.121 1.296", "Ni 10.543 -6.150 1.296", "Ni 7.663 -2.084 1.302", "Ni 10.564 -2.090 1.305", "Ni 1.997 -2.094 1.328", "Ni 4.825 -2.106 1.336", "Ni 4.850 -0.065 3.253", "Ni 1.961 -4.119 3.257", "Ni 7.686 -0.066 3.260", "Al 3.403 -6.144 3.272", "Al 0.521 -6.141 3.274", "Ni 10.535 -0.067 3.275", "Al 6.274 -6.141 3.279", "Ni 10.544 -4.122 3.280", "Ni 1.972 -0.068 3.289", "Al 9.113 -6.140 3.293", "Ni 4.835 -4.113 3.310", "Al 9.122 -2.092 3.314", "Al 0.526 -2.096 3.314", "Al 6.269 -2.090 3.323", "Ni 7.698 -4.115 3.323", "Al 3.400 -2.092 3.328", "Ni 4.869 -6.145 5.243", "Ni 1.935 -6.152 5.244", "Al 3.414 -0.078 5.289", "Al 3.381 -4.114 5.293", "Ni 10.524 -6.141 5.295", "Al 0.513 -8.166 5.297", "Al 0.510 -4.113 5.311", "Al 6.283 -8.172 5.314", "Ni 7.709 -6.130 5.315", "Al 9.110 -8.166 5.329", "Ni 4.853 -2.116 5.337", "Al 6.274 -4.116 5.342", "Ni 7.716 -2.103 5.343", "Ni 1.929 -2.084 5.343", "Ni 10.543 -2.077 5.352", "Al 9.138 -4.111 5.372", "Al 3.413 -6.144 7.176", "Ni 1.935 -8.174 7.287", "Ni 1.962 -4.131 7.290", "Al 0.497 -6.117 7.293", "Ni 4.859 -8.186 7.315", "Al 3.382 -2.081 7.321", "Al 6.257 -6.129 7.325", "Ni 10.568 -8.156 7.332", "Ni 4.790 -4.095 7.336", "Al 6.273 -2.082 7.375", "Ni 7.711 -8.148 7.391", "Al 9.118 -6.138 7.395", "Al 0.537 -2.136 7.409", "Ni 7.680 -4.110 7.410", "Al 9.140 -2.094 7.410", "Ni 10.568 -4.122 7.443", "Ni 2.016 -6.163 9.088", "Ni 4.703 -6.032 9.211", "Al 3.403 -8.044 9.252", "Al 0.617 -8.158 9.359", "Al 6.149 -4.060 9.365", "Al 6.197 -8.128 9.370", "Al 9.222 -8.175 9.373", "Ni 4.741 -2.004 9.383", "Al 3.213 -4.101 9.399", "Al 9.098 -4.154 9.413", "Ni 10.650 -6.191 9.414", "Ni 0.661 -4.171 9.421", "Ni 2.014 -1.984 9.423", "Ni 7.571 -6.136 9.450", "Ni 7.708 -2.066 9.474", "Ni 10.643 -2.154 9.486", "Ni 7.772 -8.156 11.199", "Al 1.134 -5.910 11.201", "Ni 10.538 -4.476 11.261", "Ni 4.630 -3.749 11.269", "Ni 10.783 -8.156 11.287", "Al 5.711 -6.153 11.290", "Al 0.719 -2.689 11.296", "Ni 7.470 -4.258 11.308", "Al 3.377 -1.608 11.312", "Al 6.255 -1.974 11.354", "Al 9.211 -2.181 11.409", "Al 9.015 -6.209 11.485", "N 1.912 -5.940 12.975", "N 3.099 -0.846 13.035", "N 5.194 -6.643 13.063", "N 8.293 -7.336 13.106", "N 0.956 -2.928 13.172", "N 10.272 -5.192 13.175", "N 4.085 -3.722 13.179", "N 11.359 -8.145 13.184", "N 6.181 -1.526 13.203", "N 7.229 -4.439 13.273", "N 9.291 -2.219 13.292", "Al 3.713 -5.486 13.574", "Al 1.668 -7.723 13.601", "Al 4.818 -0.304 13.662", "Al 0.585 -4.718 13.692", "Al 7.923 -1.010 13.744", "Al 2.721 -2.567 13.770", "Al 5.825 -3.300 13.771", "Al 6.904 -6.185 13.782", "Al 8.946 -3.982 13.786", "Al 11.034 -1.758 13.795", "Al 10.057 -6.968 13.797", "N 3.740 -5.510 15.535", "N 1.687 -7.714 15.542", "N 4.787 -0.327 15.577", "N 0.633 -4.757 15.599", "N 2.715 -2.552 15.641", "N 7.916 -1.046 15.649", "N 6.883 -6.234 15.657", "N 5.832 -3.287 15.663", "N 10.007 -6.963 15.666", "N 11.054 -1.810 15.681", "N 8.967 -4.013 15.686", "Al 2.014 -5.963 16.159", "Al 5.117 -6.675 16.180", "Al 3.049 -0.784 16.186", "Al 4.087 -3.760 16.191", "Al 6.161 -1.518 16.195", "Al 11.407 -8.146 16.217", "Al 0.974 -3.005 16.223", "Al 10.343 -5.200 16.227", "Al 9.297 -2.248 16.230", "Al 7.214 -4.465 16.231", "Al 8.260 -7.404 16.253", "N 2.007 -5.937 18.069", "N 5.125 -6.655 18.085", "N 3.035 -0.768 18.087", "N 6.156 -1.500 18.096", "N 4.084 -3.726 18.097", "N 10.335 -5.188 18.117", "N 0.977 -2.985 18.117", "N 11.387 -8.120 18.120", "N 7.202 -4.447 18.125", "N 9.295 -2.231 18.132", "N 8.256 -7.378 18.140", "Al 4.776 -0.314 18.657", "Al 0.630 -4.750 18.666", "Al 7.902 -1.044 18.669", "Al 3.745 -5.478 18.670", "Al 11.058 -1.785 18.689", "Al 8.949 -4.003 18.692", "Al 2.726 -2.528 18.698", "Al 5.825 -3.262 18.701", "Al 6.866 -6.198 18.708", "Al 1.673 -7.679 18.713", "Al 10.008 -6.938 18.734", "N 4.771 -0.341 20.545", "N 0.623 -4.782 20.547", "N 7.905 -1.076 20.559", "N 3.758 -5.516 20.568", "N 8.945 -4.020 20.589", "N 11.072 -1.825 20.596", "N 2.742 -2.556 20.612", "N 5.834 -3.274 20.615", "N 1.674 -7.693 20.621", "N 6.869 -6.228 20.622", "N 10.003 -6.961 20.650", "Al 9.299 -2.252 21.090", "Al 5.120 -6.710 21.159", "Al 6.153 -1.488 21.161", "Al 0.996 -3.063 21.162", "Al 2.011 -5.916 21.192", "Al 8.248 -7.444 21.216", "Al 10.339 -5.176 21.241", "Al 4.105 -3.790 21.256", "Al 3.054 -0.788 21.261", "Al 7.207 -4.466 21.283", "Al 11.395 -8.179 21.291", "Ni 5.092 -0.395 23.450", "Ni 2.187 -4.507 23.529", "Ni 7.931 -0.389 23.565", "Ni 10.770 -4.470 23.657", "Ni 5.022 -4.456 23.675", "Al 6.516 -6.466 23.685", "Ni 2.255 -0.438 23.707", "Al 3.633 -6.493 23.709", "Al 9.356 -6.476 23.724", "Ni 7.870 -4.441 23.727", "Al 0.748 -6.503 23.739", "Ni 10.823 -0.406 23.741", "Al 3.635 -2.438 23.746", "Al 6.476 -2.447 23.759", "Al 0.780 -2.431 23.791", "Al 9.360 -2.437 23.805"]}, "notes_on_the_results": {"doubts": ["The searches didn't all end on one form, so a lower one may have been missed.", "For the cell that is parted in the wire our DFT code warned of changed_order (in r²SCAN, r²SCAN+rVV10, PBEsol and RPBE) and lost_moment (in r²SCAN, r²SCAN+rVV10, PBEsol and RPBE)."]}, "run_times": ["search for the interface's forms with the learned potentials PET-MAD-XS and PET-MAD, 3 runs (152 atoms): 1,282 to 2,222 s each on 16 vCPUs (AMD EPYC).", "r²SCAN relaxation of a bulk crystal, in our DFT code, 2 runs (2 to 4 atoms): 8 to 15 s each on 8 vCPUs (AMD EPYC).", "r²SCAN relaxation, in our DFT code, 7 runs (146 to 152 atoms): 69 to 125 s each on 16 vCPUs (AMD EPYC).", "r²SCAN relaxation, in our DFT code, 17 runs (146 to 196 atoms): 10 to 18 s each on one H200.", "anneals by molecular dynamics, and relaxations with a learned potential, and not DFT, 6 runs (146 to 166 atoms): 338 to 445 s each on one shared H100.", "r²SCAN relaxation, in our DFT code, 31 runs (162 to 288 atoms): 11 to 71 s each on one H100.", "r²SCAN single point, in our DFT code, 4 runs (148 to 164 atoms): 10 to 13 s each on one H200.", "r²SCAN single point, in our DFT code, 14 runs (148 to 200 atoms): 11 to 349 s each on one H100.", "search for the second interface's translation with the learned potential PET-MAD (196 atoms): 236 s on 8 vCPUs (AMD EPYC).", "search for rearranged first layers with the learned potential PET-MAD, 2 runs (196 atoms): 297 to 944 s each on 16 vCPUs (AMD EPYC).", "search for exchanges of unlike atoms with the learned potential PET-MAD, 2 runs (196 atoms): 142 to 366 s each on 16 vCPUs (AMD EPYC, Intel Xeon).", "r²SCAN+rVV10 relaxation of a bulk crystal, in our DFT code (2 atoms): 8 s on 8 vCPUs (AMD EPYC).", "r²SCAN+rVV10 single point, in our DFT code, 4 runs (196 to 200 atoms): 45 to 186 s each on one H100.", "PBEsol relaxation of a bulk crystal, in our DFT code (2 atoms): 10 s on 8 vCPUs (AMD EPYC).", "PBEsol single point, in our DFT code, 4 runs (196 to 200 atoms): 26 to 117 s each on one H100.", "RPBE relaxation of a bulk crystal, in our DFT code (2 atoms): 8 s on 8 vCPUs (AMD EPYC).", "RPBE single point, in our DFT code, 4 runs (196 to 200 atoms): 43 to 116 s each on one H100."]}